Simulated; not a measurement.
{"property": "segregation of a dopant, solute or vacancy to a planar fault", "host": "RhAl", "host_structure": "B2", "fault": "antiphase boundary on (1 1 0), with a shift of 1/2[1 -1 1]", "guest": "Pd on a site of Al", "series": ["Guests on sites of Al at the antiphase boundary on (1 1 0), with a shift of 1/2[1 -1 1] in B2 RhAl"], "definition": "A segregation energy is that of the cell with the guest at a site, less that with it at the reference, 11.6 Å from the fault's middle. A negative one means that the fault binds the guest. As the clean fault relaxed, its two sides moved 0.8 Å sideways from the ideal structure's.", "method": "r²SCAN, with plane waves and PAW, in a fixed periodic cell of 132 sites, in which the faults lie 23 Å apart and the guest 8.4 Å from its images. The learned potential PET-MAD, which knows no charge, relaxed 15 starts, with the guest or its neighbours pushed off each site. r²SCAN relaxed every atom, from each ideal site, keeping each start's symmetry. The plane waves faded out smoothly about a cutoff of 450 eV, with Gaussian smearing of 0.2 eV, and energies are taken to zero width. It was relaxed on 3×3×1 k-points, and its energy is on 9×8×2. The DFT code's search for lower electronic states ran on each final structure, on the coarser mesh, and included magnetic ones. PBEsol and RPBE repeated the main sites as single points on r²SCAN's structures, at 360 and 360 eV. The structures were scaled by 0.998 for PBEsol and 1.014 for RPBE, which brings the pure host to that functional's own volume. There is no spin–orbit coupling, and no vibration or temperature. Neighbours are listed out to 3.15 Å, or to 1.22 times the nearest one's distance if that is more.", "known_errors": "These segregation energies haven't been checked against measurements. Wider or longer cells, or denser k-meshes, moved the energies of ten substitutional solutes in nonmagnetic elemental metals by 0.005 eV (5%) on average, and at most by 0.02. Larger cells weren't tried in compounds. A search with three times the starts and no symmetry changed one of 13 cases drawn at random, none of them an interstitial, by over 0.01 eV. That was Ni in TiN, by 0.06, which can leave its site in several directions. A metal's expansion is an estimate, corrected by the finer mesh's stress and a guessed stiffness, and can differ by 0.05 Å from its relaxed structure's.", "doubts": ["Some of these results are doubtful; see the notes after them."], "segregation_energy_on_the_site_nearest_the_fault's_middle_eV": {"r2SCAN": 0.143, "PBEsol": 0.176, "RPBE": 0.176}, "agreement": "The methods agree on the sign. They span 0.033, or 20% of their mean size.", "sites": [{"height_ang": 1.07, "segregation_energy_eV": {"r2SCAN": 0.143, "PBEsol": 0.176, "RPBE": 0.176}, "r2SCAN": {"without_the_guest": {"neighbours_ang": "1 Rh at 2.560, 2 Rh at 2.568, 2 Rh at 2.594, 2 Rh at 2.648, 2 Al at 2.847, 1 Al at 2.946, 2 Al at 2.979, 1 Al at 3.026", "bader_charge_e": 2.0}, "neighbours_ang": "1 Rh at 2.592, 2 Rh at 2.648, 2 Al at 2.652, 2 Rh at 2.691, 2 Rh at 2.810, 1 Al at 2.932, 1 Al at 2.938, 1 Al at 3.041, 1 Al at 3.103", "move_off_the_site_ang": 0.17, "bader_charge_e": -0.57, "segregation_on_the_coarser_mesh_eV": 0.114}}, {"height_ang": 3.18, "segregation_energy_eV": {"r2SCAN": 0.473, "PBEsol": 0.425, "RPBE": 0.447}, "r2SCAN": {"without_the_guest": {"neighbours_ang": "2 Rh at 2.518, 4 Rh at 2.580, 2 Rh at 2.621, 1 Al at 2.946, 2 Al at 2.979, 1 Al at 2.987, 1 Al at 3.003, 1 Al at 3.026", "bader_charge_e": 2.14}, "neighbours_ang": "2 Rh at 2.608, 2 Rh at 2.641, 2 Rh at 2.649, 2 Rh at 2.678, 1 Al at 2.893, 1 Al at 2.933, 2 Al at 2.943, 1 Al at 2.955, 1 Al at 3.015", "move_off_the_site_ang": 0.01, "bader_charge_e": -0.33, "segregation_on_the_coarser_mesh_eV": 0.431}}, {"height_ang": 5.31, "segregation_energy_eV": {"r2SCAN": 0.381}, "r2SCAN": {"without_the_guest": {"neighbours_ang": "2 Rh at 2.539, 4 Rh at 2.580, 2 Rh at 2.595, 3 Al at 2.979, 2 Al at 2.986, 1 Al at 3.003", "bader_charge_e": 2.15}, "neighbours_ang": "2 Rh at 2.639, 5 Rh at 2.652, 1 Rh at 2.655, 1 Al at 2.901, 1 Al at 2.914, 2 Al at 2.931, 1 Al at 2.971, 1 Al at 2.994", "move_off_the_site_ang": 0.03, "bader_charge_e": -0.36, "segregation_on_the_coarser_mesh_eV": 0.338}}, {"height_ang": 9.53, "segregation_energy_eV": {"r2SCAN": 0.04}, "r2SCAN": {"without_the_guest": {"neighbours_ang": "2 Rh at 2.570, 6 Rh at 2.580, 5 Al at 2.979, 1 Al at 2.984", "bader_charge_e": 2.15}, "neighbours_ang": "7 Rh at 2.657, 1 Rh at 2.662, 4 Al at 2.924, 2 Al at 2.939", "move_off_the_site_ang": 0.0, "bader_charge_e": -0.38, "segregation_on_the_coarser_mesh_eV": 0.025}}, {"height_ang": 11.64, "role": "the reference", "stands_at_eV": 0.0, "r2SCAN": {"without_the_guest": {"neighbours_ang": "8 Rh at 2.579, 6 Al at 2.979", "bader_charge_e": 2.15}, "neighbours_ang": "8 Rh at 2.660, 2 Al at 2.923, 4 Al at 2.931", "move_off_the_site_ang": 0.0, "bader_charge_e": -0.39}}], "relaxation_volume_at_the_reference_from_the_cell's_pressure_r2SCAN_ang3": 2.9, "clean_fault_r2SCAN": {"energy_mJ_per_m2": 744, "expansion_along_the_normal_ang": 0.2, "volume_for_each_site_ang3": 13.33}, "perfect_crystal_r2SCAN": {"space_group": "Pm-3m (221)", "unstrained_cell_to_which_the_indices_refer": {"a_ang": 2.979, "b_ang": 2.979, "c_ang": 2.979, "alpha": 90.0, "beta": 90.0, "gamma": 90.0}, "bulk_modulus_at_fixed_shape_and_sites_GPa": 213}, "structures_r2SCAN": {"about": "The atoms are those nearest the guest, in Å from it, with z along the fault's normal.", "cell_ang": [[0.0, 8.425, 0.0], [-8.936, 0.0, 0.0], [-1.489, 0.828, 23.366]], "at_a_height_of_1.07_ang": ["Pd 0.000 0.000 0.000", "Rh 0.003 1.287 -2.250", "Rh 1.542 -2.136 0.275", "Rh -1.538 -2.137 0.277", "Al -1.464 -0.901 -2.017", "Al 1.469 -0.900 -2.018", "Rh -1.503 2.218 0.230", "Rh 1.508 2.218 0.231", "Rh 1.501 -0.036 2.374", "Rh -1.499 -0.035 2.378", "Al -2.927 0.041 0.177", "Al 2.933 0.042 0.176", "Al 0.001 2.047 2.249", "Al 0.002 -2.116 2.269", "Rh 0.003 -3.029 -2.145", "Rh -2.951 1.184 -2.135", "Rh 2.958 1.184 -2.137", "Al 0.002 -4.168 0.175", "Al -1.505 3.335 -2.070", "Al 1.510 3.335 -2.070", "Al -2.969 2.081 2.278", "Al 2.973 2.081 2.279", "Rh 0.003 -0.851 -4.245", "Al -2.984 -2.137 2.297", "Al 2.987 -2.137 2.296", "Al 0.002 -0.037 4.411", "Al -1.500 1.257 -4.203", "Al 1.505 1.257 -4.203", "Rh -2.986 -3.026 -2.150", "Rh 2.992 -3.026 -2.150"], "at_the_reference": ["Pd 0.000 0.000 0.000", "Rh 1.532 -2.173 0.000", "Rh 1.532 2.173 -0.001", "Rh 1.532 0.000 2.174", "Rh -1.532 0.000 -2.174", "Rh -1.532 -2.173 0.001", "Rh -1.532 2.173 0.000", "Rh -1.532 0.000 2.177", "Rh 1.532 0.000 -2.177", "Al 2.923 0.000 0.000", "Al -2.923 0.000 0.000", "Al 0.000 -2.069 -2.074", "Al 0.000 2.069 2.074", "Al 0.000 -2.070 2.075", "Al 0.000 2.070 -2.075", "Al 0.000 4.213 0.000", "Al 2.978 -2.108 -2.112", "Al 2.978 2.108 2.112", "Al -2.978 -2.108 -2.112", "Al -2.978 2.108 2.112", "Al 2.978 -2.109 2.112", "Al 2.978 2.109 -2.112", "Al -2.978 -2.109 2.112", "Al -2.978 2.109 -2.112", "Al 0.000 -0.001 4.229", "Al 0.000 0.001 -4.229"]}, "notes_on_the_results": {"doubts": ["The two farthest sites differ by 0.040 eV, or 8% of the largest energy near the fault, so the reference is that uncertain."]}, "run_times": ["r²SCAN relaxation of the perfect crystal, in the DFT code (2 atoms): 13 s on 8 vCPUs (AMD EPYC).", "a search of a boundary's structures on the learned potential PET-MAD (22 atoms): 45 s on 16 vCPUs (AMD EPYC).", "r²SCAN relaxation of a fault, with single points of it and of the perfect crystal, in the DFT code (22 atoms): 514 s on 16 vCPUs (AMD EPYC).", "a search of a guest's sites and forms on the learned potential PET-MAD (132 atoms): 55 s on 16 vCPUs (AMD EPYC).", "r²SCAN runs of the wide cell without a guest, in the DFT code, 2 runs (132 atoms): 329 to 620 s each on 16 vCPUs (AMD EPYC, Intel Xeon).", "r²SCAN relaxation and single point of a guest at one site, in the DFT code, 5 runs (132 atoms): 1,463 to 2,380 s each on 16 vCPUs (AMD EPYC 9755, Intel Xeon, Intel Xeon 6975P-C, Intel Xeon Platinum 8488C).", "PBEsol search for the perfect crystal's volume, in the DFT code (2 atoms): 5 s on 8 vCPUs (AMD EPYC).", "PBEsol single points on r²SCAN's structures, in the DFT code, 3 runs (132 atoms): 647 to 953 s each on 16 vCPUs (AMD EPYC 9755, Intel Xeon 6975P-C).", "RPBE search for the perfect crystal's volume, in the DFT code (2 atoms): 7 s on 8 vCPUs (AMD EPYC).", "RPBE single points on r²SCAN's structures, in the DFT code, 3 runs (132 atoms): 584 to 1,079 s each on 16 vCPUs (AMD EPYC 9755, Intel Xeon 6975P-C)."]}